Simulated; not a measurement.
{"material": "P-3m1 CaMg₂N₂(0001) on R-3m KTbS₂(0001)", "family": "junctions of semiconductors and insulators", "design": {"substrate": "KTbS2", "film": "CaMg2N2", "fit": 1}, "method": "One abrupt interface between two stoichiometric slabs in vacuum, at 0 K, with the film strained to the substrate. Indices are on the axes of each space group's standard setting. Each crystal was relaxed beforehand in r²SCAN+rVV10 in VASP. The learned potential PET-MAD ranked its faces and endings, and with D3 chose the arrangement, and but for magnetic metals and some other magnets set the film's thinning and inner displacements and each slab's far face, which DFT holds as they are. r²SCAN+rVV10 in our DFT code (PAW, 480 eV, dipole correction) relaxed up to 6 Å on each side of the interface, and the same atoms of each slab alone, for up to three pairs of endings. The values are those of the pair with the highest work of separation less the cost of its two cuts, which is the potential's less what the bare slabs gain in DFT. Band edges are those of the unstrained bulk crystals in HSE06, plus any spin–orbit shift from r²SCAN in VASP, lined up by the atoms' potentials in each slab's middle, and followed to the interface along any field there.", "check_against_measurements": {"summary": "The valence offsets were compared with published measurements on 103 pairs, whatever face was measured, and the conduction offsets on 40, many of them derived from measured gaps. They were 0.91 and 0.93 eV off (root mean square). Half of the valence offsets were within 0.38 eV, but 19 missed by over 1 eV, and the worst by 3.9 eV. Sorted afterwards, those with a face that is said to be made neutral by a partly filled plane, or with a warning of a field, did no better than predicting no change, and those with a gap of over 6 eV were about 1.2 eV off. The work and the dipole are unchecked. About a fifth of the library was added after this comparison: most of its magnets, ordered alloys and semimetals, every crystal of over 24 atoms, and those with Pr, Nd or a noble gas.", "properties": {"valence offset": {"bar": "missed, with a mean error in a change of 0.92 eV, against a bar of 0.35 and 1.76 for predicting no change", "least_change_taken_as_resolved": "0.95 eV"}, "conduction offset": {"bar": "missed, with a mean error in a change of 0.70 eV, against a bar of 0.35 and 1.42 for predicting no change", "least_change_taken_as_resolved": "0.95 eV"}}}, "known_limit": "Where our DFT code holds a lanthanide's 4f shell in the core, it uses pslibrary's PAW files with an added f projector. That projector was set by agreement with VASP, so a repeat in VASP isn't wholly independent.", "warnings": ["The 4f electrons of Tb are held in the core, as for a trivalent atom, by pslibrary's PAW files with an added f projector that was set by agreement with VASP.", "Nothing tests how far the two crystals would react in time, or whether this interface could be grown. Other faces, endings or oxygen contents can give very different values."], "caution": "Some of these results are doubtful; see the notes after them.", "substrate": {"formula": "KTbS2", "space_group": "R-3m", "lattice_lengths_A": [4.038, 4.038, 21.829], "face": "(0001)", "cells_in_the_ending": 2, "outer_planes_before_relaxing": "K, S₂ at 2.1 Å", "on_the_relaxed_bare_face": "each element's outermost atom lies at a depth of 0.0 Å for K, 1.8 Å for S and 3.3 Å for Tb", "hse06_gap_eV": 3.14, "r2scan_rvv10_gap_without_spin_orbit_coupling_eV": 2.6, "spin_orbit_coupling_included": true, "bare_ionisation_energy_eV": 2.39, "bare_electron_affinity_eV": -0.75}, "film": {"formula": "CaMg2N2", "space_group": "P-3m1", "lattice_lengths_A": [3.523, 3.523, 6.041], "face": "(0001)", "cells_in_the_ending": 1, "outer_planes_before_relaxing": "Mg, N at 0.6 Å, Ca at 2.2 Å", "on_the_relaxed_bare_face": "each element's outermost atom lies at a depth of 0.0 Å for Mg, 0.6 Å for N and 2.2 Å for Ca", "note": "The lattice lengths are the unstrained crystal's, and the bare levels the strained film's.", "hse06_gap_eV": 3.31, "r2scan_rvv10_gap_without_spin_orbit_coupling_eV": 2.78, "spin_orbit_coupling_included": false, "bare_ionisation_energy_eV": 3.7, "bare_electron_affinity_eV": 0.39}, "fit": "8 cells of CaMg₂N₂(0001) on 6 of KTbS₂(0001), with [11-20] along [1-100], in 84.7 Å² and 192 atoms; the film is strained by −0.7% and −0.7% in the plane and +0.6% along its normal", "values": {"valence_offset_eV": -0.52, "conduction_offset_eV": -0.36, "work_of_separation_J_per_m2": 0.16, "shortest_distance_across_A": 2.93, "interface_dipole_eV": 0.78, "alignment": "staggered (type II), with the lower conduction edge in CaMg₂N₂ and the higher valence edge in KTbS₂"}, "standard_errors": {}, "definitions": {"valence_offset_eV": "The film's valence edge less the substrate's.", "conduction_offset_eV": "The film's conduction edge less the substrate's.", "work_of_separation_J_per_m2": "The energy to part the interface into two relaxed slabs, with the film still strained.", "shortest_distance_across_A": "The shortest distance between an atom of the substrate and one of the film.", "interface_dipole_eV": "How far joining raises the film's levels against the substrate's, from where a common vacuum level puts them."}, "search": ["the learned potential PET-MAD, with D3's dispersion, relaxed 32 placings, and has a work of separation of 0.23 J/m² for this one", "KTbS₂(0001) is made neutral by a partly filled outer plane, and ends, before relaxing and in 2 cells of its face, in K, S₂ at 2.1 Å", "CaMg₂N₂ ends, before relaxing and in one cell of its face, in Mg, N at 0.6 Å, Ca at 2.2 Å", "the potential has no spin, and was given Y in place of Tb"], "other_endings": [], "bonding": "shortest distance across 2.93 Å (Mg–K, the film's atom first); contacts within 1.17 times their covalent radii and 0.7 Å of both atoms' shortest: Mg–K 7.1 per nm² at 2.93–3.70 Å", "structure": {"cell_A": [[-6.057, -3.497, 0.0], [6.057, -10.492, 0.0], [0.0, 0.0, 53.76]], "symbols": "K S S Tb Tb S S K K S S Tb Tb S S K K S S Tb Tb S S K K S S Tb Tb S S K K S S Tb Tb S S K K S S Tb Tb S S K K S S Tb Tb S S K K S S Tb Tb S S K K S S Tb Tb S S K Mg N Ca N Mg Mg N Ca N Mg Mg N Ca N Mg Mg N Ca N Mg Mg N Ca N Mg Mg N Ca N Mg Mg N Ca N Mg Mg N Ca N Mg Mg N Ca N Mg Mg N Ca N Mg Mg N Ca N Mg Mg N Ca N Mg Mg N Ca N Mg Mg N Ca N Mg Mg N Ca N Mg Mg N Ca N Mg Mg N Ca N Mg Mg N Ca N Mg Mg N Ca N Mg Mg N Ca N Mg Mg N Ca N Mg Mg N Ca N Mg Mg N Ca N Mg Mg N Ca N Mg", "substrate_atoms": 72, "positions_from_the_learned_potential_A": [[-0.03, -7.01, 6.77], [-2.01, -8.15, 8.64], [2.01, -8.17, 8.61], [2.03, -5.82, 10.08], [-0.02, -9.34, 10.13], [0.02, -6.98, 11.59], [4.02, -7.0, 11.59], [2.02, -8.16, 13.72], [-2.02, -8.16, 13.72], [0.0, -9.33, 15.87], [2.02, -5.83, 15.87], [-2.02, -10.49, 17.36], [0.0, -6.99, 17.36], [2.02, -8.16, 18.84], [-2.02, -8.16, 18.84], [2.02, -5.83, 20.99], [0.0, -9.33, 20.99], [-0.02, -7.01, 23.12], [4.03, -6.99, 23.11], [-2.06, -8.18, 24.63], [2.02, -8.16, 24.6], [2.0, -5.84, 26.08], [-0.02, -9.35, 26.09], [-0.03, -6.99, 27.87], [-2.05, -3.51, 6.77], [-4.03, -4.66, 8.64], [-0.01, -4.67, 8.61], [0.02, -2.32, 10.08], [-2.04, -5.84, 10.13], [-2.0, -3.49, 11.59], [2.0, -3.51, 11.59], [0.0, -4.66, 13.72], [-4.04, -4.66, 13.72], [-2.02, -5.83, 15.87], [0.0, -2.33, 15.87], [-4.04, -6.99, 17.36], [-2.02, -3.5, 17.36], [-0.0, -4.66, 18.84], [-4.04, -4.66, 18.84], [0.0, -2.33, 20.99], [-2.02, -5.83, 20.99], [-2.04, -3.51, 23.11], [2.02, -3.51, 23.1], [-4.07, -4.69, 24.61], [0.01, -4.66, 24.59], [-0.0, -2.33, 26.06], [-2.05, -5.84, 26.07], [-2.04, -3.47, 27.84], [1.99, -10.51, 6.77], [0.01, -11.65, 8.64], [4.03, -11.66, 8.61], [4.05, -9.32, 10.08], [2.0, -12.84, 10.13], [2.03, -10.48, 11.59], [6.04, -10.5, 11.59], [4.04, -11.66, 13.72], [0.0, -11.66, 13.72], [2.02, -12.82, 15.87], [4.04, -9.33, 15.87], [0.0, -13.99, 17.36], [2.02, -10.49, 17.36], [4.04, -11.66, 18.84], [-0.0, -11.66, 18.84], [4.04, -9.33, 20.99], [2.02, -12.82, 20.99], [2.0, -10.5, 23.11], [6.05, -10.49, 23.09], [-0.04, -11.67, 24.61], [-2.0, -1.16, 24.58], [4.04, -9.33, 26.07], [1.99, -12.84, 26.05], [2.05, -10.54, 27.84], [3.74, -9.77, 46.99], [-1.31, -11.52, 46.39], [-0.29, -13.26, 44.79], [3.74, -9.77, 43.15], [-1.31, -11.52, 42.6], [3.74, -9.77, 40.9], [-1.31, -11.52, 40.34], [-0.3, -13.26, 38.72], [3.74, -9.77, 37.09], [-1.31, -11.52, 36.53], [3.74, -9.77, 34.84], [-1.31, -11.51, 34.28], [-0.3, -13.25, 32.64], [3.74, -9.76, 31.03], [-1.31, -11.5, 30.38], [-2.32, -9.77, 46.99], [-1.31, -8.02, 46.39], [-0.29, -9.77, 44.79], [-2.32, -9.77, 43.15], [-1.31, -8.02, 42.6], [-2.32, -9.77, 40.9], [-1.31, -8.02, 40.34], [-0.3, -9.77, 38.72], [-2.32, -9.77, 37.09], [-1.31, -8.02, 36.53], [-2.32, -9.76, 34.85], [-1.3, -8.02, 34.28], [-0.33, -9.79, 32.7], [-2.3, -9.78, 31.12], [-1.34, -8.05, 30.52], [0.71, -11.52, 46.99], [1.72, -9.77, 46.39], [2.74, -11.51, 44.79], [0.71, -11.52, 43.15], [1.72, -9.77, 42.6], [0.71, -11.52, 40.9], [1.72, -9.77, 40.34], [2.73, -11.52, 38.72], [0.71, -11.52, 37.09], [1.72, -9.77, 36.53], [0.72, -11.52, 34.84], [1.72, -9.77, 34.26], [2.75, -11.53, 32.65], [0.71, -11.5, 31.02], [1.7, -9.72, 30.6], [0.71, -8.02, 46.99], [1.72, -6.27, 46.39], [2.74, -8.02, 44.79], [0.71, -8.02, 43.15], [1.72, -6.27, 42.6], [0.71, -8.02, 40.9], [1.72, -6.27, 40.34], [2.73, -8.02, 38.72], [0.71, -8.02, 37.09], [1.72, -6.27, 36.53], [0.72, -8.02, 34.84], [1.72, -6.27, 34.28], [2.77, -7.99, 32.69], [0.7, -7.97, 31.0], [1.79, -6.24, 30.48], [0.71, -4.52, 46.99], [-4.34, -6.27, 46.39], [-3.32, -8.02, 44.79], [0.71, -4.52, 43.15], [-4.34, -6.27, 42.6], [0.71, -4.52, 40.9], [-4.34, -6.27, 40.34], [-3.33, -8.02, 38.72], [0.71, -4.52, 37.09], [-4.34, -6.27, 36.53], [0.71, -4.52, 34.84], [-4.34, -6.27, 34.27], [-3.34, -8.0, 32.68], [0.74, -4.52, 31.05], [-4.33, -6.26, 30.37], [-5.35, -4.52, 46.99], [-4.34, -2.78, 46.39], [-3.32, -4.52, 44.79], [-5.34, -4.52, 43.15], [-4.34, -2.77, 42.6], [-5.34, -4.52, 40.9], [-4.34, -2.77, 40.34], [-3.33, -4.52, 38.72], [-5.35, -4.52, 37.09], [-4.34, -2.77, 36.53], [-5.35, -4.51, 34.84], [-4.33, -2.77, 34.26], [-3.35, -4.53, 32.65], [-5.34, -4.52, 31.06], [-4.36, -2.77, 30.43], [-2.32, -6.27, 46.99], [-1.31, -4.52, 46.39], [-0.29, -6.27, 44.79], [-2.32, -6.27, 43.15], [-1.31, -4.52, 42.6], [-2.32, -6.27, 40.9], [-1.31, -4.52, 40.34], [-0.3, -6.27, 38.72], [-2.32, -6.27, 37.09], [-1.31, -4.52, 36.53], [-2.31, -6.26, 34.84], [-1.31, -4.52, 34.26], [-0.27, -6.29, 32.68], [-2.32, -6.28, 31.04], [-1.27, -4.56, 30.56], [-2.32, -2.78, 46.99], [-1.31, -1.03, 46.39], [-0.29, -2.77, 44.79], [-2.32, -2.77, 43.15], [-1.31, -1.02, 42.6], [-2.32, -2.77, 40.9], [-1.31, -1.02, 40.34], [-0.3, -2.77, 38.72], [-2.32, -2.77, 37.09], [-1.31, -1.02, 36.53], [-2.31, -2.78, 34.83], [-1.31, -1.03, 34.26], [-0.27, -2.75, 32.65], [-2.31, -2.77, 30.91], [-1.27, -0.99, 30.41]], "relaxed_positions_A": [[-0.03, -7.01, 6.77], [-2.01, -8.15, 8.64], [2.01, -8.17, 8.61], [2.03, -5.82, 10.08], [-0.02, -9.34, 10.13], [0.02, -6.98, 11.59], [4.02, -7.0, 11.59], [2.02, -8.16, 13.72], [-2.02, -8.16, 13.72], [0.0, -9.33, 15.87], [2.02, -5.83, 15.87], [-2.02, -10.49, 17.36], [0.0, -6.99, 17.36], [2.02, -8.16, 18.84], [-2.02, -8.16, 18.84], [2.02, -5.83, 20.99], [0.0, -9.33, 20.99], [-0.01, -7.0, 23.13], [4.04, -6.99, 23.11], [-2.04, -8.18, 24.62], [2.04, -8.15, 24.6], [2.02, -5.83, 26.1], [-0.01, -9.34, 26.09], [-0.01, -6.98, 27.86], [-2.05, -3.51, 6.77], [-4.03, -4.66, 8.64], [-0.01, -4.67, 8.61], [0.02, -2.32, 10.08], [-2.04, -5.84, 10.13], [-2.0, -3.49, 11.59], [2.0, -3.51, 11.59], [0.0, -4.66, 13.72], [-4.04, -4.66, 13.72], [-2.02, -5.83, 15.87], [0.0, -2.33, 15.87], [-4.04, -6.99, 17.36], [-2.02, -3.5, 17.36], [0.0, -4.66, 18.84], [-4.04, -4.66, 18.84], [0.0, -2.33, 20.99], [-2.02, -5.83, 20.99], [-2.03, -3.5, 23.12], [2.02, -3.5, 23.11], [-4.06, -4.69, 24.6], [0.02, -4.66, 24.6], [0.01, -2.32, 26.09], [-2.04, -5.83, 26.08], [-2.04, -3.47, 27.83], [1.99, -10.51, 6.77], [0.01, -11.65, 8.64], [4.03, -11.66, 8.61], [4.05, -9.32, 10.08], [2.0, -12.84, 10.13], [2.03, -10.48, 11.59], [6.04, -10.5, 11.59], [4.04, -11.66, 13.72], [0.0, -11.66, 13.72], [2.02, -12.82, 15.87], [4.04, -9.33, 15.87], [0.0, -13.99, 17.36], [2.02, -10.49, 17.36], [4.04, -11.66, 18.84], [0.0, -11.66, 18.84], [4.04, -9.33, 20.99], [2.02, -12.82, 20.99], [2.01, -10.5, 23.12], [6.06, -10.49, 23.1], [-0.03, -11.67, 24.61], [-2.0, -1.15, 24.58], [4.05, -9.33, 26.09], [2.0, -12.84, 26.07], [2.04, -10.54, 27.83], [3.74, -9.77, 47.05], [-1.3, -11.52, 46.45], [-0.29, -13.26, 44.84], [3.75, -9.76, 43.21], [-1.3, -11.51, 42.66], [3.75, -9.76, 40.96], [-1.3, -11.51, 40.4], [-0.29, -13.26, 38.78], [3.75, -9.76, 37.15], [-1.3, -11.51, 36.59], [3.75, -9.77, 34.88], [-1.3, -11.51, 34.33], [-0.3, -13.25, 32.69], [3.74, -9.76, 31.11], [-1.31, -11.51, 30.44], [-2.31, -9.77, 47.05], [-1.3, -8.02, 46.45], [-0.29, -9.76, 44.84], [-2.31, -9.76, 43.21], [-1.3, -8.02, 42.66], [-2.31, -9.76, 40.96], [-1.3, -8.02, 40.4], [-0.29, -9.76, 38.78], [-2.31, -9.76, 37.15], [-1.3, -8.01, 36.59], [-2.32, -9.76, 34.89], [-1.3, -8.01, 34.32], [-0.32, -9.79, 32.73], [-2.31, -9.78, 31.18], [-1.35, -8.05, 30.56], [0.72, -11.52, 47.05], [1.73, -9.77, 46.45], [2.74, -11.51, 44.84], [0.72, -11.51, 43.21], [1.73, -9.76, 42.66], [0.72, -11.51, 40.96], [1.73, -9.76, 40.4], [2.74, -11.51, 38.78], [0.72, -11.51, 37.15], [1.73, -9.76, 36.59], [0.72, -11.52, 34.88], [1.73, -9.77, 34.31], [2.75, -11.53, 32.68], [0.71, -11.5, 31.09], [1.71, -9.72, 30.62], [0.72, -8.02, 47.05], [1.73, -6.27, 46.45], [2.74, -8.01, 44.84], [0.72, -8.02, 43.21], [1.73, -6.27, 42.66], [0.72, -8.02, 40.96], [1.73, -6.27, 40.4], [2.74, -8.02, 38.78], [0.72, -8.01, 37.15], [1.73, -6.27, 36.59], [0.72, -8.02, 34.89], [1.72, -6.27, 34.33], [2.76, -8.0, 32.72], [0.7, -7.98, 31.07], [1.78, -6.24, 30.53], [0.72, -4.52, 47.05], [-4.33, -6.27, 46.45], [-3.32, -8.01, 44.84], [0.72, -4.52, 43.21], [-4.33, -6.27, 42.66], [0.72, -4.52, 40.96], [-4.33, -6.27, 40.4], [-3.32, -8.02, 38.78], [0.72, -4.52, 37.15], [-4.33, -6.27, 36.59], [0.71, -4.51, 34.88], [-4.33, -6.26, 34.32], [-3.34, -7.99, 32.72], [0.73, -4.52, 31.12], [-4.33, -6.27, 30.43], [-5.34, -4.52, 47.05], [-4.33, -2.77, 46.45], [-3.32, -4.52, 44.84], [-5.34, -4.52, 43.21], [-4.33, -2.77, 42.66], [-5.34, -4.52, 40.96], [-4.33, -2.77, 40.4], [-3.32, -4.52, 38.78], [-5.34, -4.52, 37.15], [-4.33, -2.77, 36.59], [-5.34, -4.51, 34.88], [-4.33, -2.77, 34.31], [-3.35, -4.53, 32.69], [-5.34, -4.52, 31.13], [-4.37, -2.77, 30.47], [-2.31, -6.27, 47.05], [-1.3, -4.52, 46.45], [-0.29, -6.26, 44.84], [-2.31, -6.27, 43.21], [-1.3, -4.52, 42.66], [-2.31, -6.27, 40.96], [-1.3, -4.52, 40.4], [-0.29, -6.27, 38.78], [-2.31, -6.27, 37.15], [-1.3, -4.52, 36.59], [-2.31, -6.26, 34.88], [-1.3, -4.52, 34.31], [-0.28, -6.29, 32.72], [-2.32, -6.28, 31.12], [-1.28, -4.55, 30.59], [-2.31, -2.77, 47.05], [-1.3, -1.02, 46.45], [-0.29, -2.77, 44.84], [-2.31, -2.77, 43.21], [-1.3, -1.02, 42.66], [-2.31, -2.77, 40.96], [-1.3, -1.02, 40.4], [-0.29, -2.77, 38.78], [-2.31, -2.77, 37.15], [-1.3, -1.02, 36.59], [-2.31, -2.77, 34.88], [-1.3, -1.02, 34.31], [-0.27, -2.75, 32.69], [-2.31, -2.77, 31.0], [-1.28, -0.99, 30.47]], "largest_force_eV_per_A": 0.037}, "notes_on_the_results": {"warnings": ["KTbS₂'s bare levels, and so the dipole, are those of its partly filled plane, and may be far from a real surface's. So may the line-up, where the crystals hardly bond."]}, "run_times": ["structure search with the learned potential PET-MAD and D3 (192 atoms): 238 s on 16 vCPUs (AMD EPYC).", "r²SCAN+rVV10 potentials and edges of a bulk crystal in our DFT code, 2 runs (4 to 5 atoms): 4 to 5 s each on 16 vCPUs (AMD EPYC).", "HSE06 band edges of a bulk crystal in our DFT code (4 atoms): 38 s on 16 vCPUs (Intel Xeon).", "HSE06 band edges of a bulk crystal in our DFT code (5 atoms): 5 s on 16 vCPUs (AMD EPYC).", "r²SCAN+rVV10 relaxation of a slab in our DFT code, 3 runs (72 to 192 atoms): 48 to 359 s each on 16 vCPUs (AMD EPYC).", "r²SCAN+rVV10 single point of a slab in our DFT code, 3 runs (72 to 192 atoms): 62 to 241 s each on 16 vCPUs (AMD EPYC)."]}